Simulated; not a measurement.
{"formula": "Ti13Sn3", "space_group": "Pm", "property": "magnetic ground state among collinear orders", "method": {"name": "r²SCAN", "program": "dft", "known_error": "On metals with no moment on V to Ni or in an f shell in our tests, it told rightly whether a magnet has a net moment or is an antiferromagnet in 4 of 7, gave moments to 7 of 18 that have no magnetic order, and made weak magnets' moments several times too large. Its competing phases and elements may have used any of our builds. Put on one zero, their energies agreed within 0.13 meV per atom in nine of ten, but about one magnetic run in fifty ended in another state."}, "notes": ["The moments are spins alone, and a site's is that within a sphere whose radius is about 0.4 of its atom's shortest bond.", "A label such as Ti4 counts that element's sites, in the structure's order.", "The values with spin–orbit coupling rest on a further run, with no atom moved and the spins started along c. All the others leave it out.", "r²SCAN can give a metal moments that are too large, or that the real one lacks, and can choose the wrong order."], "caution": "Some of these results are doubtful; see the notes after them.", "values": {"magnetic_order": "antiferromagnetic", "kind_of_order_is_decided_in_this_method": true, "net_moment_μB_per_formula_unit": 0.0, "site_moments_μB": {"Ti4": [0.91, -0.91], "Ti3": [0.12, -0.12], "Ti7": [0.61, -0.61], "Ti8": [0.57, -0.57], "Ti11": [0.88, -0.88], "Ti6": [0.53, -0.53], "Ti1": [0.2, -0.2], "Ti5": [0.48, -0.48], "Ti2": [0.61, -0.61], "Ti9": [0.62, -0.62], "Ti13": [0.21, -0.21], "Ti10": [0.53, -0.53], "Ti12": [0.42, -0.42]}, "with_spin_orbit": {"sizes_of_spin_moments_μB": {"Ti": {"from": 0.13, "to": 0.91}}}, "without_it_on_the_same_k_points": {"sizes_of_spin_moments_μB": {"Ti": {"from": 0.13, "to": 0.91}}}, "list_of_orders": [{"order": "spins opposed in none of the Ti–Ti pairs at 2.78 Å, none at 2.83 Å and 32% at 2.89 Å (0.2 to 1.0 μB on only 85% of the Ti)", "energy_meV_per_magnetic_atom": -0.1}, {"order": "spins opposed in none of the Ti–Ti pairs at 2.79 Å, none at 2.83 Å and 24% at 2.89 Å (0.2 to 1.0 μB on only 85% of the Ti)", "energy_meV_per_magnetic_atom": 0}, {"order": "spins opposed in none of the Ti–Ti pairs at 2.83 Å and 62% at 2.89 Å (0.2 to 1.1 μB on only 69% of the Ti)", "energy_meV_per_magnetic_atom": 0.3}, {"order": "spins opposed in half of the Ti–Ti pairs at 2.78 Å, all at 2.79 Å, none at 2.83 Å and 2/9 at 2.89 Å", "energy_meV_per_magnetic_atom": 0.7}, {"order": "spins opposed in all of the Ti–Ti pairs at 2.78 Å, none at 2.83 Å and none at 2.89 Å (0.2 to 1.0 μB on only 77% of the Ti)", "energy_meV_per_magnetic_atom": 1.7}]}, "structure": {"cell": {"a": 6.047, "b": 4.734, "c": 10.031, "beta": 93.23}, "sites": [["Ti", "1a", 0, 0, 0], ["Ti", "1a", 0.002, 0, 0.5059], ["Ti", "1a", 0.2234, 0, 0.7589], ["Ti", "1a", 0.2363, 0, 0.2414], ["Ti", "1a", 0.4867, 0, 0.5072], ["Ti", "1a", 0.4904, 0, 0.9938], ["Ti", "1a", 0.7495, 0, 0.7422], ["Ti", "1b", 0.2104, 0.5, 0.9354], ["Ti", "1b", 0.4455, 0.5, 0.6843], ["Ti", "1b", 0.4578, 0.5, 0.1754], ["Ti", "1b", 0.7124, 0.5, 0.4402], ["Ti", "1b", 0.9494, 0.5, 0.179], ["Ti", "1b", 0.9669, 0.5, 0.6763], ["Sn", "1a", 0.7267, 0, 0.2572], ["Sn", "1b", 0.2216, 0.5, 0.4224], ["Sn", "1b", 0.7207, 0.5, 0.9231]], "relaxed_in": "r²SCAN", "starting_structure": "a guess, made by putting other elements into another crystal's structure, and relaxing or resizing it with learned potentials"}, "ground_state": {"method": "r²SCAN", "program": "dft", "energy_above_hull_meV_per_atom": 28}, "notes_on_the_results": {"notes": ["By their coarse meshes of k-points, the list's energies can be several meV off.", "The crystal's relaxation began in space group Pmm2 with 16 atoms in the primitive cell, and didn't keep that symmetry.", "Spins are parallel out to 2.83 Å, and opposed in all of the Ti2–Ti7 pairs at 2.89 Å and in none of the Ti2–Ti5 pairs at 2.93 Å. That leaves out the Ti atoms with smaller moments.", "This is the lowest state found from 34 collinear starts. The list's distances and energies, per magnetic atom, are from rougher runs with fewer k-points, on the structure to which parallel spins first relaxed. The order that ends lowest has half at 2.78 Å, half at 2.83 Å and 47% at 2.89 Å opposed. With the full k-points, this state lies 4.7 meV per magnetic atom below the state that parallel spins led to. The order that is lowest in the list ends 6.2 meV per magnetic atom above this one. It seems to lack the change of structure that this one has. So that difference may be no coupling of the spins, and the pattern of the opposed spins is in doubt. Some spins of a parallel start turned over by themselves, so there is no relaxed parallel state to compare with. The list leaves out further states, from +1.4 up. The atoms that count as magnetic here are 69% of the Ti.", "The state that parallel spins led to gains 2.5 meV per magnetic atom by a distortion that changes the crystal's symmetry, to which an opposed order led, and the comparison allows for that."]}}